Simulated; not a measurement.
{"material": "I4₁/a CaMoO₄(001) on P-3m1 Ge₂Sb₂Te₅(0001)", "family": "junctions of semiconductors and insulators", "design": {"substrate": "Ge2Sb2Te5", "film": "CaMoO4", "fit": 1}, "method": "One abrupt interface between two stoichiometric slabs in vacuum, at 0 K, with the film strained to the substrate. Indices are on the axes of each space group's standard setting. Each crystal was relaxed beforehand in r²SCAN+rVV10 in VASP. The learned potential PET-MAD ranked its faces and endings, and with D3 chose the arrangement, and but for magnetic metals and some other magnets set the film's thinning and inner displacements and each slab's far face, which DFT holds as they are. r²SCAN+rVV10 in our DFT code (PAW, 480 eV, dipole correction) relaxed up to 6 Å on each side of the interface, and the same atoms of each slab alone, for up to three pairs of endings. The values are those of the pair with the highest work of separation less the cost of its two cuts, which is the potential's less what the bare slabs gain in DFT. Band edges are those of the unstrained bulk crystals in HSE06, plus any spin–orbit shift from r²SCAN in VASP, lined up by the atoms' potentials in each slab's middle, and followed to the interface along any field there.", "check_against_measurements": {"summary": "The valence offsets were compared with published measurements on 103 pairs, whatever face was measured, and the conduction offsets on 40, many of them derived from measured gaps. They were 0.91 and 0.93 eV off (root mean square). Half of the valence offsets were within 0.38 eV, but 19 missed by over 1 eV, and the worst by 3.9 eV. Sorted afterwards, those with a face that is said to be made neutral by a partly filled plane, or with a warning of a field, did no better than predicting no change, and those with a gap of over 6 eV were about 1.2 eV off. The work and the dipole are unchecked. About a fifth of the library was added after this comparison: most of its magnets, ordered alloys and semimetals, every crystal of over 24 atoms, and those with Pr, Nd or a noble gas.", "properties": {"valence offset": {"bar": "missed, with a mean error in a change of 0.92 eV, against a bar of 0.35 and 1.76 for predicting no change", "least_change_taken_as_resolved": "0.95 eV"}, "conduction offset": {"bar": "missed, with a mean error in a change of 0.70 eV, against a bar of 0.35 and 1.42 for predicting no change", "least_change_taken_as_resolved": "0.95 eV"}}}, "known_limit": "Our DFT code often warns that a k-mesh, which is shifted off Γ, lacks the crystal's symmetry. For 107 bulk crystals with that warning, the HSE06 gaps were within 0.1 eV of VASP's. Its effect on the slabs is untested.", "warnings": ["Spin–orbit coupling may close or invert Ge₂Sb₂Te₅'s gap, which these edges don't allow for, so they may be out by a few tenths of an eV.", "Ge₂Sb₂Te₅ is a small ordered cell, which stands for a crystal whose mixed atoms are usually disordered. Its gap and band edges may differ from a random one's by a few tenths of an eV.", "Nothing tests whether the two crystals would react, or whether this interface could be grown. Other faces, endings or oxygen contents can give very different values."], "substrate": {"formula": "Ge2Sb2Te5", "space_group": "P-3m1", "lattice_lengths_A": [4.243, 4.243, 17.33], "face": "(0001)", "cells_in_the_ending": 1, "outer_planes_before_relaxing": "Te, Sb at 1.7 Å", "hse06_gap_eV": 0.33, "r2scan_rvv10_gap_without_spin_orbit_coupling_eV": 0.37, "spin_orbit_coupling_included": true, "bare_ionisation_energy_eV": 4.66, "bare_electron_affinity_eV": 4.33}, "film": {"formula": "CaMoO4", "space_group": "I4_1/a", "lattice_lengths_A": [5.209, 5.209, 11.305], "face": "(001)", "cells_in_the_ending": 1, "outer_planes_before_relaxing": "O₂, CaMo at 1.0 Å, O₂ at 1.9 Å, O₂ at 2.8 Å", "note": "The lattice lengths are the unstrained crystal's, and the bare levels the strained film's.", "hse06_gap_eV": 4.82, "r2scan_rvv10_gap_without_spin_orbit_coupling_eV": 3.75, "spin_orbit_coupling_included": true, "bare_ionisation_energy_eV": 8.46, "bare_electron_affinity_eV": 3.64}, "fit": "3 cells of CaMoO₄(001) on 5 of Ge₂Sb₂Te₅(0001), with [110] along [1-100], in 78.0 Å² and 216 atoms; the film is strained by −0.2% and −4.0% in the plane and +1.8% along its normal", "values": {"valence_offset_eV": -3.56, "conduction_offset_eV": 0.93, "work_of_separation_J_per_m2": 0.28, "shortest_distance_across_A": 3.21, "interface_dipole_eV": 0.24, "alignment": "straddling (type I), with the lower conduction edge in Ge₂Sb₂Te₅ and the higher valence edge in Ge₂Sb₂Te₅"}, "standard_errors": {}, "definitions": {"valence_offset_eV": "The film's valence edge less the substrate's.", "conduction_offset_eV": "The film's conduction edge less the substrate's.", "work_of_separation_J_per_m2": "The energy to part the interface into two relaxed slabs, with the film still strained.", "shortest_distance_across_A": "The shortest distance between an atom of the substrate and one of the film.", "interface_dipole_eV": "How far joining raises the film's levels against the substrate's, from where a common vacuum level puts them."}, "search": ["the learned potential PET-MAD, with D3's dispersion, relaxed 32 placings, and has a work of separation of 0.28 J/m² for this one", "Ge₂Sb₂Te₅ ends, before relaxing and in one cell of its face, in Te, Sb at 1.7 Å", "CaMoO₄ ends, before relaxing and in one cell of its face, in O₂, CaMo at 1.0 Å, O₂ at 1.9 Å, O₂ at 2.8 Å"], "other_endings": [], "bonding": "shortest distance across 3.21 Å (O–Te, the film's atom first); contacts within 1.17 times their covalent radii and 0.7 Å of both atoms' shortest: none", "structure": {"cell_A": [[0.0, 7.35, 0.0], [-10.608, -3.675, 0.0], [0.0, 0.0, 67.2]], "symbols": "Te Sb Te Ge Te Ge Te Sb Te Te Sb Te Ge Te Ge Te Sb Te Te Sb Te Ge Te Ge Te Sb Te Te Sb Te Ge Te Ge Te Sb Te Te Sb Te Ge Te Ge Te Sb Te Te Sb Te Ge Te Ge Te Sb Te Te Sb Te Ge Te Ge Te Sb Te Te Sb Te Ge Te Ge Te Sb Te Te Sb Te Ge Te Ge Te Sb Te Te Sb Te Ge Te Ge Te Sb Te O O Ca Mo O O O O Ca Mo O O O O Ca Mo O O O O Ca Mo O O O O Ca Mo O O O O Ca Mo O O O O Ca Mo O O O O Ca Mo O O O O Ca Mo O O O O Ca Mo O O O O Ca Mo O O O O Ca Mo O O O O Ca Mo O O O O Ca Mo O O O O Ca Mo O O O O Ca Mo O O O O Ca Mo O O O O Ca Mo O O O O Ca Mo O O O O Ca Mo O O O O Ca Mo O O", "substrate_atoms": 90, "positions_from_the_learned_potential_A": [[-6.36, 1.23, 6.86], [-8.48, 0.0, 8.57], [-8.48, 2.45, 10.59], [-6.36, 1.22, 12.25], [-8.49, -0.0, 13.97], [-8.49, 2.45, 15.68], [-6.36, 1.22, 17.34], [-8.49, -0.0, 19.37], [-8.49, 2.45, 21.08], [-6.36, 1.22, 24.19], [-8.49, -0.0, 25.89], [-8.49, 2.45, 27.92], [-6.36, 1.22, 29.58], [-8.49, -0.0, 31.3], [-8.49, 2.45, 33.01], [-6.35, 1.23, 34.67], [-8.49, 0.02, 36.66], [-8.55, 2.44, 38.37], [-2.12, 1.23, 6.86], [-4.24, 0.0, 8.57], [-4.24, 2.45, 10.59], [-2.12, 1.22, 12.25], [-4.24, -0.0, 13.97], [-4.24, 2.45, 15.68], [-2.12, 1.22, 17.34], [-4.24, -0.0, 19.37], [-4.24, 2.45, 21.08], [-2.12, 1.22, 24.19], [-4.24, -0.0, 25.89], [-4.24, 2.45, 27.92], [-2.12, 1.22, 29.58], [-4.24, -0.0, 31.3], [-4.24, 2.45, 33.01], [-2.14, 1.23, 34.66], [-4.24, 0.02, 36.73], [-4.24, 2.46, 38.42], [-4.24, 4.9, 6.86], [-6.36, 3.68, 8.57], [-6.36, -1.22, 10.59], [-4.24, 4.9, 12.25], [-6.36, 3.67, 13.97], [-6.36, -1.22, 15.68], [-4.24, 4.9, 17.34], [-6.36, 3.67, 19.37], [-6.36, -1.22, 21.08], [-4.24, 4.9, 24.19], [-6.36, 3.67, 25.89], [-6.36, -1.22, 27.92], [-4.24, 4.9, 29.58], [-6.36, 3.67, 31.3], [-6.36, -1.22, 33.01], [-4.27, 4.91, 34.67], [-6.38, 3.7, 36.72], [-6.37, -1.22, 38.42], [-8.48, -2.45, 6.86], [-10.6, -3.67, 8.57], [-10.61, -1.22, 10.59], [-8.49, -2.45, 12.25], [0.0, 0.0, 13.97], [0.0, 2.45, 15.68], [-8.49, -2.45, 17.34], [0.0, 0.0, 19.37], [0.0, 2.45, 21.08], [-8.49, -2.45, 24.19], [0.0, 0.0, 25.89], [0.0, 2.45, 27.92], [-8.49, -2.45, 29.58], [0.0, 0.0, 31.3], [0.0, 2.45, 33.01], [-8.47, -2.46, 34.65], [-0.01, 7.34, 36.65], [-0.01, 2.43, 38.28], [-10.6, 1.23, 6.86], [-2.12, 3.68, 8.57], [-2.12, 6.13, 10.59], [0.0, 4.9, 12.25], [-2.12, 3.67, 13.97], [-2.12, 6.12, 15.68], [0.0, 4.9, 17.34], [-2.12, 3.67, 19.37], [-2.12, 6.12, 21.08], [0.0, 4.9, 24.19], [-2.12, 3.67, 25.89], [-2.12, 6.12, 27.92], [0.0, 4.9, 29.58], [-2.12, 3.67, 31.3], [-2.12, 6.12, 33.01], [-10.61, 1.2, 34.65], [-2.13, 3.69, 36.67], [-2.06, 6.13, 38.37], [-8.52, -1.42, 60.34], [-2.13, 2.64, 60.33], [-0.02, 2.45, 59.3], [-0.02, 6.13, 59.34], [-10.37, 0.92, 58.43], [-0.27, 0.31, 58.43], [-9.14, -1.55, 57.47], [-1.5, 2.78, 57.47], [-1.78, 0.61, 56.52], [-8.85, -3.06, 56.56], [-0.37, 4.62, 55.55], [-10.26, -3.39, 55.55], [-1.41, 2.1, 54.59], [-9.22, -0.88, 54.59], [-0.01, 6.13, 53.62], [-0.01, 2.45, 53.56], [-10.32, -2.71, 52.62], [-0.31, 3.94, 52.62], [-2.08, 2.1, 51.74], [-8.55, -0.87, 51.73], [-8.85, -3.06, 50.74], [-1.78, 0.62, 50.79], [-0.38, 0.96, 49.77], [-10.25, 0.27, 49.77], [-8.48, -1.57, 48.83], [-2.15, 2.8, 48.83], [-0.01, 2.45, 47.86], [-0.01, 6.13, 47.81], [-10.32, 0.97, 46.87], [-0.31, 0.26, 46.87], [-9.15, -1.58, 45.95], [-1.48, 2.81, 45.95], [-1.78, 0.61, 44.99], [-8.85, -3.06, 45.02], [-0.35, 4.58, 44.0], [-10.28, -3.35, 44.0], [-1.51, 2.14, 43.06], [-9.12, -0.9, 43.07], [-0.01, 6.13, 42.17], [-0.01, 2.46, 42.15], [-10.38, -2.65, 41.16], [-0.24, 3.89, 41.16], [-4.98, 2.26, 60.34], [-9.21, 2.64, 60.33], [-7.09, 2.45, 59.3], [-7.09, -1.22, 59.34], [-6.83, 4.59, 58.43], [-7.35, 0.31, 58.43], [-5.61, 2.12, 57.47], [-8.57, 2.78, 57.47], [-8.85, 0.61, 56.52], [-5.32, 0.62, 56.56], [-7.45, 4.62, 55.55], [-6.72, 0.28, 55.55], [-8.48, 2.1, 54.59], [-5.69, 2.8, 54.59], [-7.08, -1.22, 53.62], [-7.08, 2.45, 53.56], [-6.78, 0.97, 52.62], [-7.39, 3.94, 52.62], [-9.15, 2.1, 51.74], [-5.01, 2.81, 51.73], [-5.31, 0.61, 50.74], [-8.85, 0.62, 50.79], [-7.45, 0.96, 49.77], [-6.71, 3.94, 49.77], [-4.94, 2.1, 48.83], [-9.22, 2.8, 48.83], [-7.08, 2.45, 47.86], [-7.08, -1.22, 47.81], [-6.78, 4.64, 46.87], [-7.39, 0.26, 46.87], [-5.62, 2.1, 45.95], [-8.55, 2.81, 45.95], [-8.85, 0.62, 44.99], [-5.31, 0.62, 45.02], [-7.43, 4.58, 44.0], [-6.74, 0.33, 44.0], [-8.57, 2.14, 43.04], [-5.59, 2.78, 43.06], [-7.07, -1.19, 42.16], [-7.07, 2.49, 42.12], [-6.82, 1.06, 41.12], [-7.31, 3.93, 41.14], [-1.44, 5.93, 60.34], [-5.67, -1.03, 60.33], [-3.56, -1.22, 59.3], [-3.56, 2.45, 59.34], [-3.3, 0.92, 58.43], [-3.81, 3.99, 58.43], [-2.07, 5.8, 57.47], [-5.03, -0.89, 57.47], [-5.32, 4.29, 56.52], [-1.78, 4.29, 56.56], [-3.91, 0.94, 55.55], [-3.18, 3.96, 55.55], [-4.94, -1.57, 54.59], [-2.15, 6.47, 54.59], [-3.55, 2.45, 53.62], [-3.55, -1.22, 53.56], [-3.24, 4.64, 52.62], [-3.85, 0.26, 52.62], [-5.62, -1.58, 51.74], [-1.48, 6.48, 51.73], [-1.78, 4.29, 50.74], [-5.31, 4.29, 50.79], [-3.92, 4.63, 49.77], [-3.18, 0.27, 49.77], [-1.41, 5.78, 48.83], [-5.69, -0.88, 48.83], [-3.55, -1.22, 47.86], [-3.55, 2.45, 47.81], [-3.24, 0.97, 46.87], [-3.85, 3.94, 46.87], [-2.08, 5.77, 45.94], [-5.01, -0.86, 45.95], [-5.32, 4.29, 44.99], [-1.78, 4.29, 45.01], [-3.89, 0.9, 44.01], [-3.2, 4.0, 44.0], [-5.04, -1.55, 43.07], [-2.06, 6.44, 43.03], [-3.56, 2.42, 42.15], [-3.56, 6.1, 42.12], [-3.34, 4.65, 41.14], [-3.82, 0.17, 41.12]], "relaxed_positions_A": [[-6.36, 1.23, 6.86], [-8.48, 0.0, 8.57], [-8.48, 2.45, 10.59], [-6.36, 1.22, 12.25], [-8.49, 0.0, 13.97], [-8.49, 2.45, 15.68], [-6.36, 1.22, 17.34], [-8.49, 0.0, 19.37], [-8.49, 2.45, 21.08], [-6.36, 1.22, 24.19], [-8.49, 0.0, 25.89], [-8.49, 2.45, 27.92], [-6.36, 1.22, 29.58], [-8.49, 0.0, 31.3], [-8.49, 2.45, 33.01], [-6.35, 1.25, 34.7], [-8.5, 0.04, 36.68], [-8.56, 2.46, 38.4], [-2.12, 1.23, 6.86], [-4.24, 0.0, 8.57], [-4.24, 2.45, 10.59], [-2.12, 1.22, 12.25], [-4.24, 0.0, 13.97], [-4.24, 2.45, 15.68], [-2.12, 1.22, 17.34], [-4.24, 0.0, 19.37], [-4.24, 2.45, 21.08], [-2.12, 1.22, 24.19], [-4.24, 0.0, 25.89], [-4.24, 2.45, 27.92], [-2.12, 1.22, 29.58], [-4.24, 0.0, 31.3], [-4.24, 2.45, 33.01], [-2.15, 1.24, 34.69], [-4.24, 0.04, 36.75], [-4.23, 2.49, 38.44], [-4.24, 4.9, 6.86], [-6.36, 3.68, 8.57], [-6.36, -1.22, 10.59], [-4.24, 4.9, 12.25], [-6.36, 3.67, 13.97], [-6.36, -1.22, 15.68], [-4.24, 4.9, 17.34], [-6.36, 3.67, 19.37], [-6.36, -1.22, 21.08], [-4.24, 4.9, 24.19], [-6.36, 3.67, 25.89], [-6.36, -1.22, 27.92], [-4.24, 4.9, 29.58], [-6.36, 3.67, 31.3], [-6.36, -1.22, 33.01], [-4.27, 4.92, 34.7], [-6.38, 3.72, 36.74], [-6.39, -1.19, 38.44], [-8.48, -2.45, 6.86], [-10.6, -3.67, 8.57], [-10.61, -1.22, 10.59], [-8.49, -2.45, 12.25], [0.0, 0.0, 13.97], [0.0, 2.45, 15.68], [-8.49, -2.45, 17.34], [0.0, 0.0, 19.37], [0.0, 2.45, 21.08], [-8.49, -2.45, 24.19], [0.0, 0.0, 25.89], [0.0, 2.45, 27.92], [-8.49, -2.45, 29.58], [0.0, 0.0, 31.3], [0.0, 2.45, 33.01], [-8.47, -2.45, 34.68], [-0.01, 7.36, 36.68], [-0.01, 2.46, 38.31], [-10.6, 1.23, 6.86], [-2.12, 3.68, 8.57], [-2.12, 6.13, 10.59], [0.0, 4.9, 12.25], [-2.12, 3.67, 13.97], [-2.12, 6.12, 15.68], [0.0, 4.9, 17.34], [-2.12, 3.67, 19.37], [-2.12, 6.12, 21.08], [0.0, 4.9, 24.19], [-2.12, 3.67, 25.89], [-2.12, 6.12, 27.92], [0.0, 4.9, 29.58], [-2.12, 3.67, 31.3], [-2.12, 6.12, 33.01], [-10.61, 1.21, 34.67], [-2.12, 3.71, 36.69], [-2.06, 6.16, 38.41], [-8.52, -1.42, 60.3], [-2.13, 2.65, 60.3], [-0.02, 2.45, 59.26], [-0.02, 6.13, 59.3], [-10.37, 0.92, 58.4], [-0.27, 0.31, 58.4], [-9.15, -1.55, 57.43], [-1.5, 2.78, 57.43], [-1.78, 0.61, 56.48], [-8.85, -3.06, 56.52], [-0.38, 4.62, 55.51], [-10.26, -3.39, 55.51], [-1.41, 2.1, 54.55], [-9.22, -0.88, 54.55], [-0.01, 6.13, 53.58], [-0.01, 2.45, 53.53], [-10.32, -2.7, 52.59], [-0.32, 3.94, 52.59], [-2.08, 2.1, 51.7], [-8.55, -0.87, 51.7], [-8.85, -3.06, 50.7], [-1.78, 0.62, 50.76], [-0.38, 0.96, 49.74], [-10.25, 0.27, 49.73], [-8.48, -1.57, 48.8], [-2.15, 2.8, 48.8], [-0.01, 2.45, 47.83], [-0.01, 6.13, 47.77], [-10.32, 0.97, 46.83], [-0.32, 0.26, 46.83], [-9.14, -1.58, 45.95], [-1.49, 2.81, 45.95], [-1.78, 0.61, 44.95], [-8.85, -3.05, 45.0], [-0.35, 4.56, 43.99], [-10.28, -3.33, 43.99], [-1.53, 2.14, 43.09], [-9.1, -0.91, 43.09], [-0.01, 6.13, 42.12], [-0.01, 2.45, 42.19], [-10.39, -2.64, 41.18], [-0.24, 3.88, 41.18], [-4.98, 2.26, 60.3], [-9.21, 2.65, 60.3], [-7.09, 2.45, 59.26], [-7.09, -1.22, 59.3], [-6.84, 4.59, 58.4], [-7.35, 0.31, 58.4], [-5.61, 2.12, 57.43], [-8.57, 2.78, 57.43], [-8.85, 0.61, 56.48], [-5.32, 0.62, 56.52], [-7.45, 4.62, 55.51], [-6.72, 0.28, 55.51], [-8.48, 2.1, 54.55], [-5.69, 2.8, 54.55], [-7.08, -1.22, 53.58], [-7.08, 2.45, 53.53], [-6.78, 0.97, 52.59], [-7.39, 3.94, 52.59], [-9.15, 2.1, 51.7], [-5.01, 2.81, 51.7], [-5.32, 0.61, 50.7], [-8.85, 0.62, 50.76], [-7.45, 0.96, 49.74], [-6.71, 3.94, 49.73], [-4.95, 2.1, 48.8], [-9.22, 2.8, 48.8], [-7.08, 2.45, 47.83], [-7.08, -1.22, 47.77], [-6.78, 4.64, 46.83], [-7.39, 0.26, 46.83], [-5.61, 2.09, 45.95], [-8.56, 2.82, 45.94], [-8.85, 0.62, 44.95], [-5.32, 0.62, 45.0], [-7.42, 4.57, 43.99], [-6.74, 0.34, 43.99], [-8.58, 2.15, 43.06], [-5.58, 2.77, 43.08], [-7.07, -1.19, 42.11], [-7.08, 2.48, 42.14], [-6.83, 1.07, 41.14], [-7.3, 3.92, 41.17], [-1.44, 5.93, 60.3], [-5.67, -1.03, 60.3], [-3.56, -1.22, 59.26], [-3.56, 2.45, 59.3], [-3.3, 0.92, 58.4], [-3.81, 3.99, 58.4], [-2.07, 5.8, 57.43], [-5.03, -0.89, 57.43], [-5.32, 4.29, 56.48], [-1.78, 4.29, 56.52], [-3.91, 0.94, 55.51], [-3.19, 3.96, 55.51], [-4.95, -1.57, 54.55], [-2.15, 6.47, 54.55], [-3.55, 2.45, 53.58], [-3.55, -1.22, 53.53], [-3.24, 4.64, 52.59], [-3.85, 0.26, 52.59], [-5.62, -1.58, 51.7], [-1.48, 6.48, 51.7], [-1.78, 4.29, 50.7], [-5.32, 4.29, 50.76], [-3.92, 4.64, 49.74], [-3.18, 0.27, 49.73], [-1.41, 5.78, 48.8], [-5.69, -0.88, 48.8], [-3.55, -1.22, 47.83], [-3.55, 2.45, 47.77], [-3.24, 0.97, 46.83], [-3.85, 3.94, 46.83], [-2.07, 5.77, 45.94], [-5.02, -0.86, 45.95], [-5.32, 4.29, 44.95], [-1.78, 4.29, 45.0], [-3.89, 0.89, 43.99], [-3.21, 4.01, 43.99], [-5.06, -1.54, 43.08], [-2.05, 6.43, 43.06], [-3.56, 2.42, 42.11], [-3.56, 6.1, 42.14], [-3.33, 4.66, 41.16], [-3.8, 0.17, 41.15]], "largest_force_eV_per_A": 0.052}, "run_times": ["structure search with the learned potential PET-MAD and D3 (216 atoms): 421 s on 16 vCPUs (AMD EPYC).", "r²SCAN+rVV10 potentials and edges of a bulk crystal in our DFT code, 2 runs (9 to 12 atoms): 6 to 9 s each on 16 vCPUs (AMD EPYC).", "HSE06 band edges of a bulk crystal in our DFT code, 2 runs (9 to 12 atoms): 10 to 17 s each on 16 vCPUs (AMD EPYC).", "r²SCAN+rVV10 relaxation of a slab in our DFT code, 3 runs (90 to 216 atoms): 69 to 1,011 s each on 16 vCPUs (AMD EPYC, Intel Xeon).", "r²SCAN+rVV10 single point of a slab in our DFT code, 3 runs (90 to 216 atoms): 84 to 641 s each on 16 vCPUs (AMD EPYC)."]}